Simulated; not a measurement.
{"formula": "Sc5Ge3S", "space_group": "P6_3/mcm", "property": "plasma frequency and Fermi velocity", "method": {"name": "r²SCAN", "program": "The DFT code and BoltzTraP2 26.3.1", "known_error": "In our tests on 28 metals, its plasma frequencies missed the measured ones by 13% in the median and were mostly too high, most of all in the magnets Fe and FeSn, at 1.7 and 2.6 times the measured."}, "notes": ["BoltzTraP2 interpolated the bands from 330 irreducible k-points. The sums over the Fermi surface are at 300 K, without spin–orbit coupling. The plasma frequency is Drude's, unscreened. All electrons are taken to have one mean free path λ, which isn't calculated. Correlations that make electrons heavier are left out."], "values": {"plasma_frequency_eV": 1.71, "rms_fermi_velocity_1e5_m_per_s": 1.88, "resistivity_times_mean_free_path_1e-16_ohm_m2": 35.0, "lowest_plasma_frequency_eV": 1.69, "highest_plasma_frequency_eV": 1.75, "resistivity_times_mean_free_path_along_best_axis_1e-16_ohm_m2": 28.5, "resistivity_times_mean_free_path_along_worst_axis_1e-16_ohm_m2": 39.6}, "structure": {"cell": {"a": 8.064, "c": 6.116}, "sites": [["Sc", "4d", "1/3", "2/3", 0], ["Sc", "6g", 0.2513, 0, 0.25], ["Ge", "6g", 0.6005, 0, 0.25], ["S", "2b", 0, 0, 0]], "relaxed_in": "r²SCAN", "starting_structure": "a guess, made by putting other elements into another crystal's structure, and relaxing or resizing it with learned potentials"}, "ground_state": {"method": "r²SCAN", "program": "dft", "energy_above_hull_meV_per_atom": 0, "magnetic_order": "none"}, "notes_on_the_results": {"notes": ["The plasma frequency is 1.69 eV in the ab plane and 1.75 along c, with a root mean square of 1.71. On their own k-mesh, these sums have 0.61 states per eV and atom at the Fermi level.", "The resistivity times λ is 39.6 × 10⁻¹⁶ Ω m² in the ab plane and 28.5 along c, with a harmonic mean of 35.0."]}, "run_times": {"this_property": ["r²SCAN single point with band energies, 7 runs (18 atoms, 175 k-points): from 13 s (bands at 35 k-points) to 39 s (bands at 320 k-points) on 16 vCPUs (AMD EPYC), summing to 2.9 min.", "BoltzTraP2, band interpolation and Boltzmann transport, 4 runs (18 atoms, 8 bands): from 2 s (35 irreducible k-points) to 3 s (330 irreducible k-points) on 4 vCPUs (Intel Xeon), summing to 9 s.", "Together these used 47 vCPU-minutes."]}}